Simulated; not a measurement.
{"formula": "Sc5NiIn2", "space_group": "Pbam", "property": "magnetic ground state among collinear orders", "method": {"name": "r²SCAN", "program": "dft", "known_error": "On metals of V to Ni other than oxides and halides in our tests, it told rightly whether a magnet has a net moment or is an antiferromagnet in 82 of 96, made strong magnets' net moments 14% too large on average, and gave moments to 13 of 22 that have no magnetic order. Its competing phases and elements may have used any of our builds. Put on one zero, their energies agreed within 0.13 meV per atom in nine of ten, but about one magnetic run in fifty ended in another state."}, "notes": ["The moments are spins alone, and a site's is that within a sphere whose radius is about 0.4 of its atom's shortest bond.", "A label such as Sc1 counts that element's sites, in the structure's order.", "Plain r²SCAN's moments in the antiferromagnetic metals that we tested were about right where the measured ones are large, but 1 to 2 μB too high where those are about 2 μB or less. Plain r²SCAN also gives moments, small or large, to many metals that have no magnetic order."], "caution": "Some of these results are doubtful; see the notes after them.", "values": {"magnetic_order": "antiferromagnetic", "kind_of_order_is_decided_in_this_method": false, "net_moment_μB_per_formula_unit": 0.0, "site_moments_μB": {"Sc1": [0.04, -0.04], "Sc2": [0.08, -0.08, 0.0], "Sc3": [0.03, -0.03], "Ni": [0.33, -0.33]}, "list_of_orders": [{"order": "parallel spins", "energy_meV_per_magnetic_atom": 0}, {"order": "the ground state's order (spins opposed in none of the Ni–Ni pairs at 4.65 Å, none at 6.29 Å and half at 6.67 Å)", "energy_meV_per_magnetic_atom": 1.6}, {"order": "spins opposed in none of the Ni–Ni pairs at 4.65 Å, none at 6.29 Å and all at 6.67 Å", "energy_meV_per_magnetic_atom": 3.2}, {"order": "spins opposed in all of the Ni–Ni pairs at 4.65 Å, none at 6.29 Å and none at 6.67 Å", "energy_meV_per_magnetic_atom": 5.0}]}, "structure": {"cell": {"a": 6.285, "b": 11.763, "c": 4.647}, "sites": [["Sc", "2a", 0, 0, 0], ["Sc", "4g", 0.0999, 0.2862, 0], ["Sc", "4h", 0.1756, 0.588, 0.5], ["Ni", "2c", 0, 0.5, 0], ["In", "4h", 0.1345, 0.8455, 0.5]], "relaxed_in": "r²SCAN", "starting_structure": "a guess, made by putting other elements into a known structure and scaling its cell"}, "ground_state": {"method": "r²SCAN", "program": "dft", "energy_above_hull_meV_per_atom": 75}, "notes_on_the_results": {"notes": ["By their coarse meshes of k-points, the list's energies can be several meV off.", "The magnetic order is undecided, since the lowest states are too close to rank with confidence. One of them has a net moment of 0.4 μB per formula unit, and the values are for another. Spins are parallel out to 6.29 Å, and opposed in half of the Ni–Ni pairs at 6.67 Å and in none at 7.82 Å. The spins form (010) layers 5.9 Å apart, two up and two down. DFT often gives a metal weak moments that the real one lacks, so this one's may not be real.", "This is the lowest state found from nine collinear starts. The list's distances and energies, per Ni, are from rougher runs with fewer k-points, on the structure relaxed from parallel spins. With the full k-points, and relaxed only where that promised a gain, this state lies 0.6 meV per Ni below parallel spins. Relaxing this order promised next to no gain, so its structure is the one to which the parallel start relaxed. The list leaves out further states, from +6.4 up."]}}